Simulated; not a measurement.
{"film": "amorphous In–La oxide (In:La = 5:1)", "defect": "an oxygen vacancy", "series": "Oxygen vacancies in amorphous In–La oxide (In:La = 5:1), from site to site", "method": "Plane-wave PAW DFT in our DFT code, at the one k-point (¼, ¼, ¼) and at the film's own fixed lattice. r²SCAN found the structures, with the middle of a smooth cutoff at 330 eV in the searches and then at 540 eV. HSE06, DD-PBE0 and HISS are single points at those structures, at 510 eV. DD-PBE0 has 1/ε∞ = 0.245 of exact exchange, by the film's calculated ε∞, and HISS is a double range-separated hybrid. An even number of electrons was relaxed without spin, and then tested for a lower magnetic state in r²SCAN, but in the hybrids only at saddles with a narrow gap. \"HSE06, relaxed\" is no single point, but has each structure converged again in HSE06. At each charge DFT relaxed starting structures about the site, and for a full shell that stayed there a learned potential proposed more. The lowest form at the site was taken, which needn't be the lowest in the cell. Where hops were searched, it then settled, step by step, into any lower minimum that it reaches with its electrons kept, either over less than 0.2 eV or, if that minimum is no hop away, by a way no higher than its lowest hop. Values are for the settled form unless they say otherwise. A vacancy lies at that O site of the perfect film which is left over when all O are matched to those by the least movement, so it can move while trapped electrons stay on some of the same metals. An ionised one often settles at another site, and its main level then includes that move. Annealing, which wasn't done, would let an ionised one find lower sites and the glass close up further about it, and so raise its levels. Where no other start held two electrons, some moved metals or an O by 1 to 3 Å to make room for them, and how fast such a form arises is unknown. A hop moves an O or H by over 1.5 Å to another site, or changes what an H is bonded to. It keeps any trapped electrons at every minimum and saddle on its way, and in r²SCAN has a barrier back of at least 0.15 eV. Its barrier is r²SCAN's highest saddle over the start, with no zero-point energy or correction for images. Where it has several, those within 0.1 eV of that one were tested too, and some lower ones, as where its prefactor is large. Its rate adds the waiting time over any of them that lengthens the wait by a quarter or more in some method. An untested one may still be the slowest. A rate is along that one way, and counts no time in any minimum but the start. A hop's end may fall further. A single hop may be undone, so these aren't the activation energies of diffusion. Climbing-image nudged elastic bands (NEBs) ran towards the likeliest neighbouring minima. A saddle was sought at each hump, and any that converged was relaxed down both sides, until saddles, or NEBs with no hump, joined the two ends, or a few rounds had run. The lowest hops found are given, with each sort of end in turn. Rates are from harmonic transition-state theory with quantum modes and no thermal expansion, times Skodje and Truhlar's tunnelling factor for a parabolic barrier. A prefactor is one saddle's rate divided by exp(−barrier/kT), so it includes the zero-point energy, which the barrier leaves out. Every method's rate has r²SCAN's prefactor, in which any other mode within 15 cm⁻¹ of zero counts as 15. The modes are the whole cell's, at the lower cutoff. Structures and charges are r²SCAN's. A metal counts as bonded to O and to H within 2.65 and 2.45 Å for In and 3.2 and 2.9 Å for La. A bond to O is broken or made if it passes that by 0.15 Å on both sides. Coordinates are in Å from the O, the vacant site, the H or the middle of two H.", "film's_making": "The film is modelled by 6 cubic and periodic cells of 150 atoms, with no surface and no hydrogen of their own. They're fully oxidised (In at +3, La at +3), so no cation dopes them, and they have no carriers. A learned potential cooled each from a melt, at 30 K/ps from 1,900 to 700 K, at no pressure. Its cations began mixed at random, and cells so small can't show whether they would separate. r²SCAN relaxed the cells to zero pressure, though a cube keeps a shear stress, mostly of 1 to 2 GPa, and aged them: it put a vacancy (neutral, and +2) or a proton at each O, or a hydride beside each metal atom, relaxed, undid that and relaxed again, and kept forms that were over 0.04 eV lower with no O–O or metal–metal bond. A wider search can still find lower ones. A sputtered or ALD film isn't made so, and its structure may differ.", "known_errors": "A random sample of defects was repeated, across some tens of amorphous oxides of In or Sn with various other cations. At the same structures, 55 r²SCAN barriers differed in VASP by 0.04 eV (root mean square; 5% of their mean). Against the RPA at the same structures, 227 barriers differed by 14% of their mean in r²SCAN, 8% in HSE06, 7% in DD-PBE0 and 18% in HISS (root mean squares). On average r²SCAN's were 7% lower, and HISS's 7% higher. The following tests are of the same methods in amorphous In–Ga–Zn oxides, and not in this film. At 34 sites r²SCAN's search was repeated with twice the effort and another seed. Of their 50 lowest barriers, 37 stayed within 0.05 eV. The rest moved by a median of 24%, and three several-fold, mostly as the defect began in another form. At the full cutoff and with opposite finite differences, 12 hops' r²SCAN prefactors moved by 0.08 of a decade (root mean square; 20%), but the harmonic approximation itself wasn't tested. Converged again in cells eight times as large, in r²SCAN at the lower cutoff, 61 barriers moved by 0.10 eV (root mean square; 12% of their mean), and most where the defect rearranges the film widely. Nine more had saddles whose filled level lay over r²SCAN's conduction edge or within 0.3 eV of it, and at least four of those ionised. Even with their electrons kept at the defect, the nine fell by 25% on average (17% in HSE06 at those structures), and two by over 75%. ", "lab_check": "Nothing that this method gives for defects in this film has been checked against measurements. Against six measured amorphous oxides with Sn or Mg, HSE06's gaps were on average 31% too narrow, and HISS's and DD-PBE0's 12 and 15% off (root mean squares). What follows is of the same method in oxides of In, Ga and Zn alone. We found no measured barrier or rate that is known to be this defect's, so these values are unchecked. Models of films' anneals and transistors' drift that were built on like calculations have missed their tests against measurements.", "cell": {"atoms": "In50 La10 O90", "side_Å": 12.79, "film's_density_g/cm³": 6.82}, "site": "cell 5, site 95 (In3La), an O that was chosen at random, apart from its cell's others", "charges": [{"charge": "+2", "start": {"vacant_O_site_in_the_perfect_film": {"its_metals_(and_how_many_O_each_has)": "In at 2.13 Å (6 O), In at 2.13 Å (5 O), In at 2.16 Å (5 O), La at 3.06 Å (9 O)", "Bader_charge_e": -1.3, "electron's_potential_energy_over_the_mean_at_O_eV": 0.07}}, "search": "13 relaxations at neighbouring places, 31 NEBs and 34 saddles", "hops": [{"hop": "the vacancy moves", "saddles_on_the_way": 2, "film's_change": {"furthest_move": "O by 1.69 Å", "move_over_0.5_Å": "4 O and 4 In", "bonds_broken": "6 In–O", "bonds_made": "6 In–O and 1 La–O"}, "saddle": {"its_unstable_mode_moves_most": "O", "moving_O's_metals": "In at 2.08 Å (5 O), In at 2.31 Å (5 O), La at 2.55 Å (9 O)", "atoms_within_3.5_Å_of_the_moving_O_xyz": "O 0.00 0.00 0.00; In -0.53 -1.90 0.66; In 1.20 0.69 1.85; La 0.91 1.99 -1.31; O 2.47 0.93 0.27; O 0.79 -1.32 2.35; O -1.59 2.08 -1.22; In 2.85 -0.81 -0.86; In -2.64 1.74 0.72; O -2.40 -1.93 1.60", "imaginary_wavenumber_cm⁻¹": 74}, "end": {"metals_about_the_emptied_site": "In3La"}, "end_over_the_start_eV": {"r²SCAN": -0.35, "HSE06": -0.51, "DD-PBE0": -0.51, "HISS": -0.65}, "barrier_eV": {"r²SCAN": 0.35, "HSE06": 0.26, "DD-PBE0": 0.27, "HISS": 0.2}, "barrier's_range_across_methods": {"eV": 0.15, "percent_of_their_mean": 56}, "repeats": [{"method": "Exact exchange with RPA correlation in our DFT code, on r²SCAN's orbitals, with a screening cutoff of 200 eV and at the same k-point and structures. The program warns of so coarse a mesh, but in one InGaZnO₄ cell a 2×2×2 one moved a level and two barriers by under 0.01 eV (about 1% of a barrier).", "barrier_eV": 0.24}], "zero-point_change_eV": 0.02, "rates": {"100 °C": {"prefactor_THz": 1.8, "log10_of_the_rate_per_second": {"r²SCAN": 7.6, "HSE06": 8.7, "DD-PBE0": 8.7, "HISS": 9.6}, "range_in_decades": 2.1}, "250 °C": {"prefactor_THz": 2.1, "log10_of_the_rate_per_second": {"r²SCAN": 9.0, "HSE06": 9.8, "DD-PBE0": 9.7, "HISS": 10.4}, "range_in_decades": 1.5}, "400 °C": {"prefactor_THz": 2.2, "log10_of_the_rate_per_second": {"r²SCAN": 9.7, "HSE06": 10.4, "DD-PBE0": 10.3, "HISS": 10.9}, "range_in_decades": 1.1}}}, {"hop": "the vacancy moves", "saddles_on_the_way": 2, "film's_change": {"furthest_move": "O by 2.87 Å", "move_over_0.5_Å": "4 O", "bonds_broken": "7 In–O and 1 La–O", "bonds_made": "4 In–O and 1 La–O"}, "saddle": {"its_unstable_mode_moves_most": "O", "moving_O's_metals": "In at 2.04 Å (5 O), In at 2.09 Å (6 O)", "atoms_within_3.5_Å_of_the_moving_O_xyz": "O 0.00 0.00 0.00; In 0.12 0.14 2.03; In 1.10 -0.63 -1.66; O -0.84 0.50 -2.45; In -1.95 -1.14 -1.84; O -0.22 -2.38 -2.00; O 0.07 2.41 2.03; O 2.99 -0.80 -0.62; O 0.77 -1.97 2.35; O -1.83 -0.26 2.65; La -2.02 2.32 -1.38", "imaginary_wavenumber_cm⁻¹": 82}, "end": {"metals_about_the_emptied_site": "In4"}, "end_over_the_start_eV": {"r²SCAN": -0.19, "HSE06": -0.4, "DD-PBE0": -0.39, "HISS": -0.64}, "barrier_eV": {"r²SCAN": 0.59, "HSE06": 0.4, "DD-PBE0": 0.41, "HISS": 0.2}, "barrier's_range_across_methods": {"eV": 0.39, "percent_of_their_mean": 97}, "zero-point_change_eV": 0.05, "rates": {"100 °C": {"prefactor_THz": 1.2, "log10_of_the_rate_per_second": {"r²SCAN": 4.1, "HSE06": 6.6, "DD-PBE0": 6.5, "HISS": 9.3}, "range_in_decades": 5.2}, "250 °C": {"prefactor_THz": 1.5, "log10_of_the_rate_per_second": {"r²SCAN": 6.5, "HSE06": 8.3, "DD-PBE0": 8.2, "HISS": 10.2}, "range_in_decades": 3.7}, "400 °C": {"prefactor_THz": 1.7, "log10_of_the_rate_per_second": {"r²SCAN": 7.8, "HSE06": 9.2, "DD-PBE0": 9.2, "HISS": 10.7}, "range_in_decades": 2.9}}, "notes": ["At the end, relaxing in HSE06 led to another structure, with a move of 0.5 Å, so that has no value."]}, {"hop": "the vacancy moves", "saddles_on_the_way": 3, "film's_change": {"furthest_move": "O by 2.96 Å", "move_over_0.5_Å": "7 O and 1 In", "bonds_broken": "9 In–O and 1 La–O", "bonds_made": "6 In–O and 3 La–O"}, "saddle": {"its_unstable_mode_moves_most": "O", "moving_O's_metals": "In at 2.08 Å (5 O), In at 2.19 Å (5 O), La at 2.59 Å (8 O)", "atoms_within_3.5_Å_of_the_moving_O_xyz": "O 0.00 0.00 0.00; In 1.90 -0.33 0.79; In -0.23 -1.73 -1.32; La 0.02 2.53 0.55; O 1.62 -2.25 -0.35; In -1.37 -1.11 2.27; O -1.35 1.10 2.29; O 1.51 1.34 2.09; O -2.04 -0.78 -2.05; O 1.10 -0.77 -2.68; In 1.10 1.28 -2.75; O -2.57 -2.26 0.65", "imaginary_wavenumber_cm⁻¹": 116}, "end": {"metals_about_the_emptied_site": "In3La"}, "end_over_the_start_eV": {"r²SCAN": 0.71, "HSE06": 0.6, "DD-PBE0": 0.61, "HISS": 0.62}, "barrier_eV": {"r²SCAN": 0.89, "HSE06": 0.79, "DD-PBE0": 0.79, "HISS": 0.81}, "barrier's_range_across_methods": {"eV": 0.11, "percent_of_their_mean": 13}, "zero-point_change_eV": 0.02, "rates": {"100 °C": {"prefactor_THz": 5.9, "log10_of_the_rate_per_second": {"r²SCAN": 0.7, "HSE06": 2.1, "DD-PBE0": 2.1, "HISS": 1.8}, "range_in_decades": 1.4}, "250 °C": {"prefactor_THz": 6.9, "log10_of_the_rate_per_second": {"r²SCAN": 4.2, "HSE06": 5.3, "DD-PBE0": 5.2, "HISS": 5.0}, "range_in_decades": 1.0}, "400 °C": {"prefactor_THz": 7.4, "log10_of_the_rate_per_second": {"r²SCAN": 6.2, "HSE06": 7.0, "DD-PBE0": 6.9, "HISS": 6.8}, "range_in_decades": 0.8}}}], "notes": ["At the start, relaxing in HSE06 led to another structure, with a move of 0.8 Å, so that has no value."]}, {"charge": "0", "start": {"vacant_O_site_in_the_perfect_film": {"its_metals_(and_how_many_O_each_has)": "In at 2.13 Å (6 O), In at 2.13 Å (5 O), In at 2.16 Å (5 O), La at 3.06 Å (9 O)", "Bader_charge_e": -1.3, "electron's_potential_energy_over_the_mean_at_O_eV": 0.07}, "trapped_electrons": {"of_the_highest_filled_level": "In with 4 O has 19% (and gains 0.59 e), In with 4 O has 18% (and gains 0.57 e)", "closest_of_those_metals": "In–In at 2.80 Å, against 3.53 in the perfect film"}}, "search": "14 relaxations at neighbouring places, 14 NEBs and 13 saddles", "ionising": "It can give electrons to the conduction band. In r²SCAN the lowest such way found has its top 0.66 eV over the start. That is only an upper bound, and has no rate, since the band lies well over its true edge at this k-point. That way is lower than any hop that was found at this charge, so in r²SCAN it would probably ionise first.", "hops": [{"hop": "the vacancy moves", "saddles_on_the_way": 2, "at_the_highest": "a rearrangement on the way", "film's_change": {"furthest_move": "O by 3.94 Å", "move_over_0.5_Å": "2 O and 2 In", "bonds_broken": "3 In–O and 3 La–O", "bonds_made": "4 In–O"}, "saddle": {"its_unstable_mode_moves_most": "O", "moving_O's_metals": "In at 2.16 Å (5 O), La at 2.37 Å (7 O), La at 2.37 Å (6 O)", "atoms_within_3.5_Å_of_the_moving_O_xyz": "O 0.00 0.00 0.00; In 1.84 -0.99 0.53; La 0.97 2.15 0.27; La -2.09 0.18 -1.10; In -0.64 -2.01 1.98; O 2.20 0.72 1.84; O -0.58 1.75 2.36; O -1.25 -1.68 -2.28; O -0.23 0.93 -2.95; O 2.89 -0.31 -1.14; In 1.83 0.56 -2.75", "imaginary_wavenumber_cm⁻¹": 167}, "end": {"trapped_electrons": {"of_the_highest_filled_level": "In with 5 O has 30% (and gains 0.92 e), La with 5 O has 6% (and gains 0.07 e)", "closest_of_those_metals": "In–La at 3.64 Å, against 3.94 in the perfect film"}, "metals_about_the_emptied_site": "In2La2"}, "end_over_the_start_eV": {"r²SCAN": 0.89, "HSE06": 0.96, "DD-PBE0": 0.97, "HISS": 1.11, "HSE06, relaxed": 0.95}, "barrier_eV": {"r²SCAN": 1.87, "HSE06, relaxed": 2.13}, "barrier's_range_across_methods": {"eV": 0.26, "percent_of_their_mean": 13}, "zero-point_change_eV": -0.06, "notes": ["At the saddle, in HSE06, DD-PBE0 and HISS, the electrons lie in the conduction band, so there is no value.", "At the saddle, in r²SCAN and relaxed HSE06, the highest filled level lies over the conduction edge or within 0.3 eV of it, so in a larger cell the band may take its electrons.", "At the saddle, in HSE06, DD-PBE0 and HISS, two electrons are unpaired, though the structure was found without spin.", "At the saddle, the program warns of gap_may_close in HSE06, DD-PBE0, HISS and relaxed HSE06.", "At the end, in r²SCAN, the highest filled level lies over the conduction edge or within 0.3 eV of it, so in a larger cell the band may take its electrons."]}], "notes": ["The search went on past any minimum in which its electrons stayed on the same two metals, or in the same lone pair of a Sn, Sb or Ge, and counted that as its own site."]}], "note_on_the_runs": "A run of rough relaxations has up to four, with the time of all and the steps of the longest.", "run_times": ["rough r²SCAN relaxations of a search, in our DFT code, 8 runs (149 atoms): 139 to 1,295 s each on 4 vCPUs (AMD EPYC, Intel Xeon).", "rough r²SCAN bands, with their saddles and descents, in our DFT code, 45 runs (149 atoms): 171 to 4,478 s each on 4 vCPUs (AMD EPYC, Intel Xeon).", "r²SCAN saddle search and single point, in our DFT code, 5 runs (149 atoms): 229 to 766 s each on 8 vCPUs (AMD EPYC, Intel Xeon).", "single points in HSE06, DD-PBE0, HISS, with the search for lower states, in our DFT code, 7 runs (149 atoms): 568 to 1,614 s each on 16 vCPUs (AMD EPYC, Intel Xeon).", "HSE06 saddle search and single point, in our DFT code, 4 runs (149 atoms): 680 to 1,104 s each on 16 vCPUs (AMD EPYC, Intel Xeon).", "r²SCAN relaxation and single point, in our DFT code, 4 runs (149 atoms): 149 to 336 s each on 8 vCPUs (AMD EPYC, Intel Xeon).", "HSE06 relaxation and single point, in our DFT code, 4 runs (149 atoms): 456 to 659 s each on 16 vCPUs (AMD EPYC, Intel Xeon).", "the whole cell's rough r²SCAN force constants, by finite differences, in our DFT code, 8 runs (149 atoms): 157 to 215 s each on one H100.", "single point with r²SCAN, then the RPA, in our DFT code, 3 runs (149 atoms): 84 to 90 s each on one H100.", "single points in HSE06, DD-PBE0, HISS, with the search for lower states, in our DFT code (149 atoms): 4,085 s on 32 vCPUs (AMD EPYC).", "single points in r²SCAN, HSE06, DD-PBE0, HISS, with the search for lower states, in our DFT code, 6 runs (149 atoms): 37 to 225 s each on one H100."]}